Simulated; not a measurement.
{"series": "Pairs of P on a site of Si with a defect on a site of Si in 4H-SiC, at the charge +1", "what_changes": "the partner", "about": "These values are gathered from the members' own records, and the series may have further members that aren't given here. A pair of members is compared in the methods that have both. The methods disagree on it if two put it in opposite orders, each by more than any stated margin, and it's otherwise too close to tell if one is within that margin. Signs are counted likewise. A percentage is null where the mean size is within the margin. Agreement between methods doesn't show that they're right.", "quantities": [{"quantity": "the relaxation volume with the Fermi level tied to the conduction band's edge, in Å³", "methods_and_checks": ["Plane-wave PAW DFT, from supercells' stresses, with each method on its own lattice. Against measurements, and as a share of their mean size, HSE06 missed the volumes of 12 dopants in Si, Ge, GaAs and diamond by 20% on average, the pressure shifts of 16 levels in Si, Ge, GaAs and InP by 19%, and the traceless dipoles of 6 defects in Si and diamond by 26%, with every clear sign right. Most of those levels' shifts are largely the band's own. No other host was checked, and so no oxide or nitride."], "members": [{"member": "C on a site of Si", "HSE06": -12.3, "DD-r²SCAN": -11.8, "r²SCAN": -11.8}, {"member": "Mg on a site of Si", "HSE06": 5.1, "DD-r²SCAN": 5.2, "r²SCAN": 5.1}, {"member": "Sc on a site of Si", "HSE06": 6.7, "DD-r²SCAN": 6.9, "r²SCAN": 7.0}, {"member": "Ti on a site of Si", "HSE06": 2.8, "DD-r²SCAN": 3.0, "r²SCAN": 3.1}, {"member": "vanadium on a site of Si", "HSE06": 1.4, "DD-r²SCAN": 1.6, "r²SCAN": 1.6}], "agreement": {"margin": 0.7, "all methods": {"on_each_member's_sign": {"agree": 5, "disagree": 0}, "on_each_pair's_order": {"agree": 10, "disagree": 0}}, "DD-r²SCAN against HSE06": {"on_each_member's_sign": {"agree": 5, "disagree": 0}, "on_each_pair's_order": {"agree": 10, "disagree": 0}, "mean_difference": 0.24, "mean_absolute_difference_as_percent_of_the_mean_size": 4.2, "mean_absolute_difference_in_changes_between_members_as_percent_of_their_mean_size": 1.9}, "r²SCAN against HSE06": {"on_each_member's_sign": {"agree": 5, "disagree": 0}, "on_each_pair's_order": {"agree": 10, "disagree": 0}, "mean_difference": 0.26, "mean_absolute_difference_as_percent_of_the_mean_size": 4.6, "mean_absolute_difference_in_changes_between_members_as_percent_of_their_mean_size": 2.6}}}]}